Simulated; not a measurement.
{"material": "P6₃/mmc Ti₂GaN(0001) on F-43m SiGe(110)", "family": "metals on semiconductors and insulators", "design": {"substrate": "SiGe", "film": "Ti2GaN", "fit": 1}, "method": "One abrupt interface between two stoichiometric slabs in vacuum, at 0 K, with the film strained to the substrate. Indices are on the axes of each space group's standard setting. Each crystal was relaxed beforehand in r²SCAN+rVV10 in VASP. The learned potential PET-MAD ranked its faces and endings, and with D3 chose the arrangement, and but for magnetic metals and some other magnets set the film's thinning and inner displacements and each slab's far face, which DFT holds as they are. r²SCAN+rVV10 in our DFT code (PAW, 480 eV, dipole correction) relaxed up to 6 Å on each side of the interface, and the same atoms of each slab alone, for up to three pairs of endings. The values are those of the pair with the highest work of separation less the cost of its two cuts, which is the potential's less what the bare slabs gain in DFT. Band edges are those of the unstrained bulk crystals in HSE06, plus any spin–orbit shift from r²SCAN in VASP, lined up by the atoms' potentials in each slab's middle, and followed to the interface along any field there.", "check_against_measurements": {"summary": "The barriers were compared with published measurements on 249 pairs, whatever face was measured and with a pair's two barriers related by its measured gap, and were 0.45 eV off for electrons and 0.53 for holes (root mean square), with the largest misses on wide gaps. Their differences between two substrates under one metal beat predicting none, though for electrons only narrowly without the gaps of over 5 eV, but those between two metals on one substrate didn't: they were 0.44 eV off against 0.38, though 70% of those measured at 0.2 eV or more had the right sign. The works were compared with those of 62 pairs, mostly from liquid drops on ceramics or glass and then raised by 28% (the median by which the solid metals' calculated surface energies exceed their liquids' measured surface tensions), and were 0.76 J/m² too high on average, most of all on nitrides, SiC and diamond, and their differences were worse than predicting none (1.04 against 0.54 J/m²). The dipole is unchecked. Where two metals' barriers were calculated to differ by 0.65 eV or more, the measured difference was typically a third of that, so a ranking of metals is the calculation's, and may not hold in real contacts. The 25 electron barriers that were calculated at 0.6 eV or less, with 1.5 eV or more for holes, were 0.5 eV too low on average. About a fifth of the library was added after this comparison: most of its magnets, ordered alloys and semimetals, every crystal of over 24 atoms, and those with Pr, Nd or a noble gas. Eleven electron barriers with those metals, seven of them Cr's, were then 0.77 eV off, or 0.43 without Cr on BN, which was 2.2 eV too low. Three more were stopped unfinished.", "properties": {"electron barrier": {"bar": "missed, with an error in a change of substrate of 0.63 eV, against a bar of 0.40 and 1.31 for predicting no change", "least_change_taken_as_resolved": "0.65 eV"}, "hole barrier": {"bar": "missed, with an error in a change of substrate of 0.80 eV, against a bar of 0.40 and 1.71 for predicting no change", "least_change_taken_as_resolved": "0.8 eV"}}, "failed": {"a barrier's change between two metals on one substrate": "an error of 0.44 eV, against a bar of 0.40 and 0.38 for predicting no change", "work of separation": "an error in a change of 1.04 J/m², against a bar of 0.45 and 0.54 for predicting no change"}}, "known_limit": "Against measurements of liquid metals on crystals with a gap, this method's works of separation did worse than predicting no change. They are those of ideal, clean faces, and can be many times the measured ones, above all on diamond, SiC and nitrides. Our DFT code often warns that a k-mesh, which is shifted off Γ, lacks the crystal's symmetry. For 107 bulk crystals with that warning, the HSE06 gaps were within 0.1 eV of VASP's. Its effect on the slabs is untested.", "warnings": ["Nothing tests how far the two crystals would react in time, or whether this interface could be grown. Other faces, endings or oxygen contents can give very different values."], "caution": "Some of these results are doubtful; see the notes after them.", "substrate": {"formula": "SiGe", "space_group": "F-43m", "lattice_lengths_A": [5.53, 5.53, 5.53], "face": "(110)", "cells_in_the_ending": 1, "outer_planes_before_relaxing": "SiGe, SiGe at 2.0 Å", "on_the_relaxed_bare_face": "each element's outermost atom lies at a depth of 0.0 Å for Ge and 0.8 Å for Si", "hse06_gap_eV": 1.01, "r2scan_rvv10_gap_without_spin_orbit_coupling_eV": 0.72, "spin_orbit_coupling_included": true, "bare_ionisation_energy_eV": 5.17, "bare_electron_affinity_eV": 4.16}, "film": {"formula": "Ti2GaN", "space_group": "P6_3/mmc", "lattice_lengths_A": [2.993, 2.993, 13.243], "face": "(0001)", "cells_in_the_ending": 1, "outer_planes_before_relaxing": "Ti, N at 1.2 Å, Ti at 2.3 Å", "on_the_relaxed_bare_face": "each element's outermost atom lies at a depth of 0.0 Å for Ti, 1.1 Å for N and 4.4 Å for Ga", "note": "The lattice lengths are the unstrained crystal's, and the bare levels the strained film's.", "bare_work_function_eV": 4.88}, "fit": "11 cells of Ti₂GaN(0001) on 4 of SiGe(110), with [5-4-10] along [1-10], in 86.5 Å² and 192 atoms; the film is strained by +4.0% and −2.5% in the plane and −0.4% along its normal", "values": {"electron_barrier_eV": 0.64, "hole_barrier_eV": 0.36, "work_of_separation_J_per_m2": 3.82, "shortest_distance_across_A": 2.49, "interface_dipole_eV": 0.08}, "standard_errors": {}, "definitions": {"electron_barrier_eV": "The substrate's conduction edge less the Fermi level.", "hole_barrier_eV": "The Fermi level less the substrate's valence edge.", "work_of_separation_J_per_m2": "The energy to part the interface into two relaxed slabs, with the film still strained.", "shortest_distance_across_A": "The shortest distance between an atom of the substrate and one of the film.", "interface_dipole_eV": "How far joining raises the film's levels against the substrate's, from where a common vacuum level puts them."}, "search": ["the learned potential PET-MAD, with D3's dispersion, relaxed 32 placings of 2 pairs of endings, and has a work of separation of 4.07 J/m² for this one", "SiGe ends, before relaxing and in one cell of its face, in SiGe, SiGe at 2.0 Å", "Ti₂GaN ends, before relaxing and in one cell of its face, in Ti, N at 1.2 Å, Ti at 2.3 Å", "the far face of SiGe, away from the interface, is capped with hydrogen, which the count of atoms includes"], "other_endings": [], "bonding": "shortest distance across 2.49 Å (Ti–Ge, the film's atom first); contacts within 1.17 times their covalent radii and 0.7 Å of both atoms' shortest: Ti–Ge 13.9 per nm² at 2.49–2.95 Å, Ti–Si 13.9 per nm² at 2.51–2.96 Å", "structure": {"cell_A": [[7.821, 0.0, 0.0], [0.0, 11.061, 0.0], [0.0, 0.0, 50.4]], "symbols": "Ge Si Ge Si Ge Si Ge Si Ge Si Ge Si Ge Si Ge Si Ge Si Ge Si Ge Si Ge Si H H Ge Si Ge Si Ge Si Ge Si Ge Si Ge Si Ge Si Ge Si Ge Si Ge Si Ge Si Ge Si H H Ge Si Ge Si Ge Si Ge Si Ge Si Ge Si Ge Si Ge Si Ge Si Ge Si Ge Si Ge Si H H Ge Si Ge Si Ge Si Ge Si Ge Si Ge Si Ge Si Ge Si Ge Si Ge Si Ge Si Ge Si H H Ga Ti N Ti Ga Ti N Ti Ga Ti N Ti Ga Ti N Ti Ga Ti N Ti Ga Ti N Ti Ga Ti N Ti Ga Ti N Ti Ga Ti N Ti Ga Ti N Ti Ga Ti N Ti Ga Ti N Ti Ga Ti N Ti Ga Ti N Ti Ga Ti N Ti Ga Ti N Ti Ga Ti N Ti Ga Ti N Ti Ga Ti N Ti Ga Ti N Ti Ga Ti N Ti Ga Ti N Ti", "substrate_atoms": 104, "positions_from_the_learned_potential_A": [[1.96, 2.75, 8.54], [3.92, 1.4, 8.52], [0.01, 0.0, 10.46], [1.96, 4.15, 10.46], [1.96, 2.77, 12.41], [0.0, 1.38, 12.41], [0.0, 0.0, 14.37], [1.96, 4.15, 14.37], [1.96, 2.77, 16.32], [0.0, 1.38, 16.32], [0.0, 5.53, 18.28], [1.96, 4.15, 18.28], [1.96, 2.77, 20.23], [0.0, 1.38, 20.23], [0.0, 0.0, 22.19], [1.96, 4.15, 22.19], [1.96, 2.77, 24.14], [0.0, 1.38, 24.14], [7.77, 0.01, 26.09], [1.98, 4.19, 26.09], [2.01, 2.68, 27.92], [7.8, 1.46, 27.99], [0.28, 0.31, 30.02], [2.52, 3.4, 30.1], [1.96, 3.64, 7.29], [3.92, 0.52, 7.32], [1.96, 8.28, 8.54], [3.92, 6.93, 8.52], [0.01, 5.53, 10.46], [1.96, 9.68, 10.46], [1.96, 8.3, 12.41], [0.0, 6.91, 12.41], [0.0, 5.53, 14.37], [1.96, 9.68, 14.37], [1.96, 8.3, 16.32], [0.0, 6.91, 16.32], [0.0, 11.06, 18.28], [1.96, 9.68, 18.28], [1.96, 8.3, 20.23], [0.0, 6.91, 20.23], [0.0, 5.53, 22.19], [1.96, 9.68, 22.19], [1.96, 8.3, 24.14], [0.0, 6.91, 24.14], [0.01, 5.56, 26.14], [1.89, 9.68, 26.1], [1.89, 8.34, 28.07], [7.79, 6.8, 28.22], [7.54, 5.3, 30.13], [2.17, 9.54, 30.13], [1.96, 9.17, 7.29], [3.92, 6.05, 7.32], [5.87, 2.75, 8.54], [0.01, 1.4, 8.52], [3.92, 0.0, 10.46], [5.87, 4.15, 10.46], [5.87, 2.77, 12.41], [3.91, 1.38, 12.41], [3.91, 0.0, 14.37], [5.87, 4.15, 14.37], [5.87, 2.77, 16.32], [3.91, 1.38, 16.32], [3.91, 5.53, 18.28], [5.87, 4.15, 18.28], [5.87, 2.77, 20.23], [3.91, 1.38, 20.23], [3.91, 0.0, 22.19], [5.87, 4.15, 22.19], [5.87, 2.77, 24.14], [3.91, 1.38, 24.14], [3.92, 10.95, 26.03], [5.88, 4.19, 26.09], [5.8, 2.83, 28.03], [3.97, 1.32, 27.89], [4.21, 0.32, 30.03], [5.06, 3.95, 30.09], [5.87, 3.64, 7.29], [0.01, 0.52, 7.32], [5.87, 8.28, 8.54], [0.01, 6.93, 8.52], [3.92, 5.53, 10.46], [5.87, 9.68, 10.46], [5.87, 8.3, 12.41], [3.91, 6.91, 12.41], [3.91, 5.53, 14.37], [5.87, 9.68, 14.37], [5.87, 8.3, 16.32], [3.91, 6.91, 16.32], [3.91, 11.06, 18.28], [5.87, 9.68, 18.28], [5.87, 8.3, 20.23], [3.91, 6.91, 20.23], [3.91, 5.53, 22.19], [5.87, 9.68, 22.19], [5.87, 8.3, 24.14], [3.91, 6.91, 24.14], [3.93, 5.57, 26.12], [5.88, 9.61, 26.13], [5.89, 8.29, 28.16], [3.83, 7.0, 28.05], [3.35, 5.88, 30.07], [6.28, 9.74, 30.1], [5.87, 9.17, 7.29], [0.01, 6.05, 7.32], [0.17, 5.04, 43.11], [6.81, 3.7, 40.96], [6.34, 5.38, 39.82], [0.19, 5.04, 38.67], [6.84, 3.71, 36.54], [0.2, 5.02, 34.41], [6.38, 5.36, 33.31], [6.81, 3.74, 32.08], [2.3, 3.02, 43.11], [1.13, 1.69, 40.96], [0.66, 3.37, 39.82], [2.32, 3.03, 38.67], [1.15, 1.7, 36.54], [2.33, 3.04, 34.38], [0.67, 3.38, 33.22], [1.13, 1.73, 32.1], [5.15, 4.03, 43.11], [3.97, 2.7, 40.96], [3.5, 4.37, 39.82], [5.16, 4.04, 38.67], [4.0, 2.7, 36.54], [5.16, 4.02, 34.4], [3.51, 4.37, 33.23], [3.99, 2.64, 32.07], [1.59, 0.01, 43.11], [0.41, 9.74, 40.96], [7.77, 0.35, 39.82], [1.61, 0.02, 38.67], [0.44, 9.74, 36.54], [1.59, 0.03, 34.42], [7.76, 0.35, 33.27], [0.4, 9.72, 32.1], [4.43, 1.01, 43.11], [3.26, 10.74, 40.96], [2.79, 1.36, 39.82], [4.45, 1.02, 38.67], [3.29, 10.75, 36.54], [4.45, 1.03, 34.4], [2.77, 1.36, 33.25], [3.22, 10.7, 32.23], [7.28, 2.02, 43.11], [6.1, 0.69, 40.96], [5.63, 2.36, 39.82], [7.3, 2.03, 38.67], [6.13, 0.69, 36.54], [7.29, 2.03, 34.37], [5.64, 2.34, 33.23], [6.11, 0.63, 32.07], [0.88, 8.05, 43.11], [7.53, 6.72, 40.96], [7.06, 8.4, 39.82], [0.9, 8.06, 38.67], [7.55, 6.73, 36.54], [0.89, 8.06, 34.43], [7.03, 8.43, 33.32], [7.52, 6.76, 32.22], [3.72, 9.06, 43.11], [2.55, 7.73, 40.96], [2.08, 9.4, 39.82], [3.74, 9.07, 38.67], [2.57, 7.73, 36.54], [3.73, 9.05, 34.44], [2.05, 9.39, 33.34], [2.54, 7.73, 32.1], [6.57, 10.06, 43.11], [5.39, 8.73, 40.96], [4.92, 10.41, 39.82], [6.59, 10.07, 38.67], [5.42, 8.74, 36.54], [6.58, 10.09, 34.43], [4.92, 10.4, 33.28], [5.38, 8.72, 32.21], [3.01, 6.04, 43.11], [1.84, 4.71, 40.96], [1.37, 6.38, 39.82], [3.03, 6.05, 38.67], [1.86, 4.71, 36.54], [3.03, 6.04, 34.41], [1.37, 6.4, 33.27], [1.82, 4.75, 32.07], [5.86, 7.05, 43.11], [4.68, 5.71, 40.96], [4.21, 7.39, 39.82], [5.87, 7.06, 38.67], [4.71, 5.72, 36.54], [5.86, 7.04, 34.43], [4.18, 7.36, 33.28], [4.75, 5.7, 32.16]], "relaxed_positions_A": [[1.96, 2.75, 8.54], [3.92, 1.4, 8.52], [0.01, 0.0, 10.46], [1.96, 4.15, 10.46], [1.96, 2.77, 12.41], [0.0, 1.38, 12.41], [0.0, 0.0, 14.37], [1.96, 4.15, 14.37], [1.96, 2.77, 16.32], [0.0, 1.38, 16.32], [0.0, 5.53, 18.28], [1.96, 4.15, 18.28], [1.96, 2.77, 20.23], [0.0, 1.38, 20.23], [0.0, 0.0, 22.19], [1.96, 4.15, 22.19], [1.96, 2.77, 24.14], [0.0, 1.38, 24.14], [7.76, 0.01, 26.09], [1.97, 4.2, 26.08], [2.01, 2.69, 27.91], [7.8, 1.46, 27.99], [0.23, 0.37, 30.07], [2.51, 3.36, 30.11], [1.96, 3.64, 7.29], [3.92, 0.52, 7.32], [1.96, 8.28, 8.54], [3.92, 6.93, 8.52], [0.01, 5.53, 10.46], [1.96, 9.68, 10.46], [1.96, 8.3, 12.41], [0.0, 6.91, 12.41], [0.0, 5.53, 14.37], [1.96, 9.68, 14.37], [1.96, 8.3, 16.32], [0.0, 6.91, 16.32], [0.0, 11.06, 18.28], [1.96, 9.68, 18.28], [1.96, 8.3, 20.23], [0.0, 6.91, 20.23], [0.0, 5.53, 22.19], [1.96, 9.68, 22.19], [1.96, 8.3, 24.14], [0.0, 6.91, 24.14], [0.01, 5.58, 26.14], [1.88, 9.68, 26.1], [1.88, 8.35, 28.09], [7.78, 6.81, 28.24], [7.57, 5.29, 30.14], [2.22, 9.45, 30.19], [1.96, 9.17, 7.29], [3.92, 6.05, 7.32], [5.87, 2.75, 8.54], [0.01, 1.4, 8.52], [3.92, 0.0, 10.46], [5.87, 4.15, 10.46], [5.87, 2.77, 12.41], [3.91, 1.38, 12.41], [3.91, 0.0, 14.37], [5.87, 4.15, 14.37], [5.87, 2.77, 16.32], [3.91, 1.38, 16.32], [3.91, 5.53, 18.28], [5.87, 4.15, 18.28], [5.87, 2.77, 20.23], [3.91, 1.38, 20.23], [3.91, 0.0, 22.19], [5.87, 4.15, 22.19], [5.87, 2.77, 24.14], [3.91, 1.38, 24.14], [3.92, 10.94, 26.03], [5.88, 4.2, 26.08], [5.79, 2.84, 28.02], [3.96, 1.32, 27.88], [4.18, 0.46, 30.07], [5.08, 3.92, 30.1], [5.87, 3.64, 7.29], [0.01, 0.52, 7.32], [5.87, 8.28, 8.54], [0.01, 6.93, 8.52], [3.92, 5.53, 10.46], [5.87, 9.68, 10.46], [5.87, 8.3, 12.41], [3.91, 6.91, 12.41], [3.91, 5.53, 14.37], [5.87, 9.68, 14.37], [5.87, 8.3, 16.32], [3.91, 6.91, 16.32], [3.91, 11.06, 18.28], [5.87, 9.68, 18.28], [5.87, 8.3, 20.23], [3.91, 6.91, 20.23], [3.91, 5.53, 22.19], [5.87, 9.68, 22.19], [5.87, 8.3, 24.14], [3.91, 6.91, 24.14], [3.93, 5.58, 26.12], [5.88, 9.6, 26.13], [5.88, 8.31, 28.19], [3.82, 6.99, 28.06], [3.33, 5.84, 30.09], [6.28, 9.75, 30.14], [5.87, 9.17, 7.29], [0.01, 6.05, 7.32], [0.21, 5.01, 43.15], [6.85, 3.68, 41.0], [6.38, 5.36, 39.86], [0.23, 5.02, 38.71], [6.88, 3.69, 36.58], [0.22, 5.01, 34.43], [6.41, 5.34, 33.31], [6.83, 3.71, 32.08], [2.34, 3.0, 43.15], [1.17, 1.67, 41.0], [0.7, 3.35, 39.86], [2.36, 3.01, 38.71], [1.19, 1.68, 36.58], [2.36, 3.01, 34.41], [0.7, 3.36, 33.25], [1.15, 1.7, 32.14], [5.19, 4.01, 43.15], [4.01, 2.68, 41.0], [3.54, 4.35, 39.86], [5.2, 4.02, 38.71], [4.04, 2.68, 36.58], [5.18, 4.01, 34.43], [3.53, 4.35, 33.25], [4.01, 2.62, 32.08], [1.63, -0.01, 43.15], [0.45, 9.72, 41.0], [7.81, 0.33, 39.86], [1.65, -0.0, 38.71], [0.48, 9.72, 36.58], [1.61, 0.0, 34.45], [7.77, 0.33, 33.3], [0.4, 9.72, 32.12], [4.47, 0.99, 43.15], [3.3, 10.72, 41.0], [2.83, 1.34, 39.86], [4.49, 1.0, 38.71], [3.32, 10.73, 36.58], [4.47, 1.0, 34.42], [2.8, 1.33, 33.28], [3.22, 10.67, 32.21], [7.32, 2.0, 43.15], [6.14, 0.67, 41.0], [5.67, 2.34, 39.86], [7.34, 2.01, 38.71], [6.17, 0.67, 36.58], [7.32, 2.02, 34.4], [5.67, 2.33, 33.26], [6.11, 0.64, 32.08], [0.92, 8.03, 43.15], [7.56, 6.7, 41.0], [7.09, 8.37, 39.86], [0.94, 8.04, 38.71], [7.59, 6.7, 36.58], [0.91, 8.04, 34.46], [7.05, 8.42, 33.35], [7.54, 6.78, 32.23], [3.76, 9.04, 43.15], [2.59, 7.7, 41.0], [2.12, 9.38, 39.86], [3.78, 9.05, 38.71], [2.61, 7.71, 36.58], [3.76, 9.02, 34.47], [2.06, 9.36, 33.37], [2.55, 7.71, 32.17], [6.61, 10.04, 43.15], [5.43, 8.71, 41.0], [4.96, 10.39, 39.86], [6.62, 10.05, 38.71], [5.46, 8.72, 36.58], [6.6, 10.08, 34.45], [4.93, 10.38, 33.3], [5.39, 8.68, 32.24], [3.05, 6.02, 43.15], [1.88, 4.69, 41.0], [1.41, 6.36, 39.86], [3.07, 6.03, 38.71], [1.9, 4.69, 36.58], [3.05, 6.01, 34.44], [1.38, 6.38, 33.3], [1.83, 4.73, 32.11], [5.9, 7.03, 43.15], [4.72, 5.69, 41.0], [4.25, 7.37, 39.86], [5.91, 7.03, 38.71], [4.75, 5.7, 36.58], [5.88, 7.03, 34.46], [4.2, 7.33, 33.3], [4.77, 5.68, 32.17]], "largest_force_eV_per_A": 0.028}, "notes_on_the_results": {"warnings": ["Alone, the slab of SiGe has states deep in its gap, as a face that isn't fully reconstructed does. Its bare levels, the dipole and the work may therefore be far from a real surface's, and so may the line-up where the crystals hardly bond."]}, "run_times": ["structure search with the learned potential PET-MAD and D3 (192 atoms): 405 s on 16 vCPUs (Intel Xeon).", "r²SCAN+rVV10 potentials and edges of a bulk crystal in our DFT code (2 atoms): 3 s on 16 vCPUs (AMD EPYC).", "HSE06 band edges of a bulk crystal in our DFT code (2 atoms): 4 s on 16 vCPUs (AMD EPYC).", "r²SCAN+rVV10 relaxation of a slab in our DFT code, 3 runs (88 to 192 atoms): 53 to 494 s each on 16 vCPUs (AMD EPYC).", "r²SCAN+rVV10 single point of a slab in our DFT code (192 atoms): 339 s on 60 vCPUs (AMD EPYC).", "r²SCAN+rVV10 single point of a slab in our DFT code, 2 runs (88 to 104 atoms): 94 to 133 s each on 16 vCPUs (AMD EPYC)."]}